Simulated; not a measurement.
{"material": "P-42₁m BaS₃(001) on Fm-3m BaTe(100)", "family": "junctions of semiconductors and insulators", "design": {"substrate": "BaTe", "film": "BaS3", "fit": 1}, "method": "One abrupt interface between two stoichiometric slabs in vacuum, at 0 K, with the film strained to the substrate. Indices are on the axes of each space group's standard setting. Each crystal was relaxed beforehand in r²SCAN+rVV10 in VASP. The learned potential PET-MAD ranked its faces and endings, and with D3 chose the arrangement, and but for magnetic metals and some other magnets set the film's thinning and inner displacements and each slab's far face, which DFT holds as they are. r²SCAN+rVV10 in our DFT code (PAW, 480 eV, dipole correction) relaxed up to 6 Å on each side of the interface, and the same atoms of each slab alone, for up to three pairs of endings. The values are those of the pair with the highest work of separation less the cost of its two cuts, which is the potential's less what the bare slabs gain in DFT. Band edges are those of the unstrained bulk crystals in HSE06, plus any spin–orbit shift from r²SCAN in VASP, lined up by the atoms' potentials in each slab's middle, and followed to the interface along any field there.", "check_against_measurements": {"summary": "The valence offsets were compared with published measurements on 103 pairs, whatever face was measured, and the conduction offsets on 40, many of them derived from measured gaps. They were 0.91 and 0.93 eV off (root mean square). Half of the valence offsets were within 0.38 eV, but 19 missed by over 1 eV, and the worst by 3.9 eV. Sorted afterwards, those with a face that is said to be made neutral by a partly filled plane, or with a warning of a field, did no better than predicting no change, and those with a gap of over 6 eV were about 1.2 eV off. The work and the dipole are unchecked. About a fifth of the library was added after this comparison: most of its magnets, ordered alloys and semimetals, every crystal of over 24 atoms, and those with Pr, Nd or a noble gas.", "properties": {"valence offset": {"bar": "missed, with a mean error in a change of 0.92 eV, against a bar of 0.35 and 1.76 for predicting no change", "least_change_taken_as_resolved": "0.95 eV"}, "conduction offset": {"bar": "missed, with a mean error in a change of 0.70 eV, against a bar of 0.35 and 1.42 for predicting no change", "least_change_taken_as_resolved": "0.95 eV"}}}, "known_limit": "Our DFT code often warns that a k-mesh, which is shifted off Γ, lacks the crystal's symmetry. For 107 bulk crystals with that warning, the HSE06 gaps were within 0.1 eV of VASP's. Its effect on the slabs is untested.", "warnings": ["Nothing tests how far the two crystals would react in time, or whether this interface could be grown. Other faces, endings or oxygen contents can give very different values."], "caution": "Some of these results are doubtful; see the notes after them.", "substrate": {"formula": "BaTe", "space_group": "Fm-3m", "lattice_lengths_A": [7.02, 7.02, 7.02], "face": "(100)", "cells_in_the_ending": 1, "outer_planes_before_relaxing": "BaTe, BaTe at 3.5 Å", "on_the_relaxed_bare_face": "each element's outermost atom lies at a depth of 0.0 Å for Te and 0.1 Å for Ba", "hse06_gap_eV": 2.04, "r2scan_rvv10_gap_without_spin_orbit_coupling_eV": 1.92, "spin_orbit_coupling_included": true, "bare_ionisation_energy_eV": 4.57, "bare_electron_affinity_eV": 2.53}, "film": {"formula": "BaS3", "space_group": "P-42_1m", "lattice_lengths_A": [6.869, 6.869, 4.164], "face": "(001)", "cells_in_the_ending": 1, "outer_planes_before_relaxing": "S₂, S at 1.1 Å, Ba₂ at 2.0 Å, S at 2.9 Å (the cut goes through a plane of S₄, and leaves it partly filled, with S₂)", "on_the_relaxed_bare_face": "each element's outermost atom lies at a depth of 0.0 Å for S and 1.8 Å for Ba", "note": "The lattice lengths are the unstrained crystal's, and the bare levels the strained film's.", "hse06_gap_eV": 2.45, "r2scan_rvv10_gap_without_spin_orbit_coupling_eV": 1.77, "spin_orbit_coupling_included": true, "bare_ionisation_energy_eV": 6.38, "bare_electron_affinity_eV": 3.93}, "fit": "1 cell of BaS₃(001) on 2 of BaTe(100), with [100] along [001], in 49.3 Å² and 64 atoms; the film is strained by +2.2% and +2.2% in the plane and −1.3% along its normal", "values": {"valence_offset_eV": -1.65, "conduction_offset_eV": -1.25, "work_of_separation_J_per_m2": 0.37, "shortest_distance_across_A": 3.15, "interface_dipole_eV": 0.15, "alignment": "staggered (type II), with the lower conduction edge in BaS₃ and the higher valence edge in BaTe"}, "standard_errors": {}, "definitions": {"valence_offset_eV": "The film's valence edge less the substrate's.", "conduction_offset_eV": "The film's conduction edge less the substrate's.", "work_of_separation_J_per_m2": "The energy to part the interface into two relaxed slabs, with the film still strained.", "shortest_distance_across_A": "The shortest distance between an atom of the substrate and one of the film.", "interface_dipole_eV": "How far joining raises the film's levels against the substrate's, from where a common vacuum level puts them."}, "search": ["the learned potential PET-MAD, with D3's dispersion, relaxed 32 placings, and has a work of separation of 0.39 J/m² for this one", "BaTe ends, before relaxing and in one cell of its face, in BaTe, BaTe at 3.5 Å", "BaS₃ ends, before relaxing and in one cell of its face, in S₂, S at 1.1 Å, Ba₂ at 2.0 Å, S at 2.9 Å (the cut goes through a plane of S₄, and leaves it partly filled, with S₂)"], "other_endings": [], "bonding": "shortest distance across 3.15 Å (S–Ba, the film's atom first); contacts within 1.17 times their covalent radii and 0.7 Å of both atoms' shortest: S–Ba 4.1 per nm² at 3.15–3.16 Å", "structure": {"cell_A": [[4.964, 4.964, 0.0], [-4.964, 4.964, 0.0], [0.0, 0.0, 53.76]], "symbols": "Ba Te Ba Te Ba Te Ba Te Ba Te Ba Te Ba Te Ba Te Ba Te Ba Te Ba Te Ba Te S S S Ba Ba S S S S S S Ba Ba S S S S S S Ba Ba S S S S S S Ba Ba S S S S S S Ba Ba S S S", "substrate_atoms": 24, "positions_from_the_learned_potential_A": [[-2.48, 7.45, 6.68], [0.0, 0.0, 6.6], [-4.96, 4.97, 10.08], [2.49, 2.49, 10.1], [2.48, 2.48, 13.6], [0.0, 0.0, 13.6], [0.0, 0.0, 17.11], [2.48, 2.48, 17.11], [2.47, 2.49, 20.69], [0.01, 9.92, 20.56], [0.02, 9.88, 24.06], [2.42, 2.5, 24.17], [-2.48, 2.49, 6.68], [0.0, 4.97, 6.6], [0.01, 4.97, 10.08], [-2.48, 2.49, 10.1], [2.48, 7.45, 13.6], [-0.0, 4.96, 13.6], [0.0, 4.96, 17.11], [2.48, 7.45, 17.11], [-2.45, 2.49, 20.68], [0.01, 4.99, 20.56], [0.02, 5.03, 24.07], [-2.39, 2.49, 24.16], [1.82, 2.54, 47.16], [-1.61, 2.55, 47.16], [0.1, 2.54, 45.99], [2.59, 5.03, 45.37], [-2.38, 5.02, 45.36], [0.11, 7.51, 44.53], [0.1, 9.27, 43.43], [0.11, 5.74, 43.44], [1.88, 2.54, 43.15], [-1.67, 2.54, 43.15], [0.1, 2.54, 42.04], [2.58, 5.02, 41.21], [-2.38, 5.02, 41.21], [0.11, 7.5, 40.35], [0.12, 9.26, 39.24], [0.08, 5.74, 39.24], [1.86, 2.52, 39.06], [-1.66, 2.56, 39.06], [0.1, 2.54, 37.95], [2.58, 5.02, 37.1], [-2.38, 5.02, 37.1], [0.11, 7.5, 36.24], [0.12, 9.26, 35.13], [0.08, 5.74, 35.13], [1.86, 2.52, 34.95], [-1.66, 2.56, 34.95], [0.1, 2.54, 33.84], [2.58, 5.02, 32.99], [-2.38, 5.02, 32.99], [0.11, 7.5, 32.15], [0.09, 9.27, 31.02], [0.1, 5.72, 31.03], [1.88, 2.54, 30.75], [-1.66, 2.54, 30.72], [0.12, 2.54, 29.63], [2.54, 5.02, 28.86], [-2.43, 5.03, 28.86], [0.07, 7.47, 28.24], [0.06, 9.23, 27.12], [0.06, 5.72, 27.12]], "relaxed_positions_A": [[-2.48, 7.45, 6.68], [0.0, 0.0, 6.6], [-4.96, 4.97, 10.08], [2.49, 2.49, 10.1], [2.48, 2.48, 13.6], [0.0, 0.0, 13.6], [0.0, 0.0, 17.11], [2.48, 2.48, 17.11], [2.48, 2.49, 20.65], [0.01, 9.92, 20.59], [0.02, 9.9, 24.05], [2.44, 2.49, 24.21], [-2.48, 2.49, 6.68], [0.0, 4.97, 6.6], [0.01, 4.97, 10.08], [-2.48, 2.49, 10.1], [2.48, 7.45, 13.6], [0.0, 4.96, 13.6], [0.0, 4.96, 17.11], [2.48, 7.45, 17.11], [-2.46, 2.49, 20.65], [0.01, 4.99, 20.6], [0.02, 5.01, 24.05], [-2.39, 2.49, 24.19], [1.81, 2.54, 47.13], [-1.62, 2.54, 47.13], [0.09, 2.53, 45.96], [2.57, 5.02, 45.34], [-2.39, 5.02, 45.33], [0.09, 7.5, 44.5], [0.09, 9.26, 43.4], [0.09, 5.73, 43.41], [1.86, 2.54, 43.12], [-1.68, 2.53, 43.12], [0.09, 2.53, 42.01], [2.57, 5.01, 41.18], [-2.4, 5.01, 41.18], [0.09, 7.5, 40.32], [0.1, 9.26, 39.21], [0.07, 5.74, 39.21], [1.85, 2.52, 39.03], [-1.67, 2.55, 39.03], [0.09, 2.53, 37.92], [2.57, 5.01, 37.07], [-2.4, 5.01, 37.07], [0.09, 7.5, 36.21], [0.1, 9.26, 35.1], [0.07, 5.74, 35.1], [1.85, 2.52, 34.92], [-1.67, 2.55, 34.92], [0.09, 2.53, 33.81], [2.57, 5.01, 32.96], [-2.4, 5.01, 32.96], [0.09, 7.5, 32.16], [0.08, 9.26, 31.04], [0.09, 5.73, 31.04], [1.85, 2.53, 30.75], [-1.68, 2.53, 30.73], [0.1, 2.53, 29.64], [2.55, 5.01, 28.8], [-2.42, 5.03, 28.8], [0.07, 7.48, 28.25], [0.07, 9.24, 27.13], [0.07, 5.72, 27.13]], "largest_force_eV_per_A": 0.039}, "notes_on_the_results": {"warnings": ["BaS₃'s bare levels, and so the dipole, are those of its partly filled plane, and may be far from a real surface's. So may the line-up, where the crystals hardly bond."]}, "run_times": ["structure search with the learned potential PET-MAD and D3 (64 atoms): 152 s on 16 vCPUs (AMD EPYC).", "r²SCAN+rVV10 potentials and edges of a bulk crystal in our DFT code, 2 runs (2 to 8 atoms): 9 to 10 s each on 16 vCPUs (AMD EPYC, Intel Xeon).", "HSE06 band edges of a bulk crystal in our DFT code, 2 runs (2 to 8 atoms): 9 to 15 s each on 16 vCPUs (AMD EPYC, Intel Xeon).", "r²SCAN+rVV10 relaxation of a slab in our DFT code, 3 runs (24 to 64 atoms): 22 to 57 s each on 16 vCPUs (AMD EPYC).", "r²SCAN+rVV10 single point of a slab in our DFT code, 3 runs (24 to 64 atoms): 27 to 70 s each on 16 vCPUs (AMD EPYC, Intel Xeon)."]}